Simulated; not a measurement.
{"material": "Fm-3m ZrN(100) on R3m Ga₃PO₇(11-20)", "family": "metals on semiconductors and insulators", "design": {"substrate": "Ga3PO7", "film": "ZrN", "fit": 1}, "method": "One abrupt interface between two stoichiometric slabs in vacuum, at 0 K, with the film strained to the substrate. Indices are on the axes of each space group's standard setting. Each crystal was relaxed beforehand in r²SCAN+rVV10 in VASP. The learned potential PET-MAD ranked its faces and endings, and with D3 chose the arrangement, and but for magnetic metals and some other magnets set the film's thinning and inner displacements and each slab's far face, which DFT holds as they are. r²SCAN+rVV10 in our DFT code (PAW, 480 eV, dipole correction) relaxed up to 6 Å on each side of the interface, and the same atoms of each slab alone, for up to three pairs of endings. The values are those of the pair with the highest work of separation less the cost of its two cuts, which is the potential's less what the bare slabs gain in DFT. Band edges are those of the unstrained bulk crystals in HSE06, plus any spin–orbit shift from r²SCAN in VASP, lined up by the atoms' potentials in each slab's middle, and followed to the interface along any field there.", "check_against_measurements": {"summary": "The barriers were compared with published measurements on 249 pairs, whatever face was measured and with a pair's two barriers related by its measured gap, and were 0.45 eV off for electrons and 0.53 for holes (root mean square), with the largest misses on wide gaps. Their differences between two substrates under one metal beat predicting none, though for electrons only narrowly without the gaps of over 5 eV, but those between two metals on one substrate didn't: they were 0.44 eV off against 0.38, though 70% of those measured at 0.2 eV or more had the right sign. The works were compared with those of 62 pairs, mostly from liquid drops on ceramics or glass and then raised by 28% (the median by which the solid metals' calculated surface energies exceed their liquids' measured surface tensions), and were 0.76 J/m² too high on average, most of all on nitrides, SiC and diamond, and their differences were worse than predicting none (1.04 against 0.54 J/m²). The dipole is unchecked. Where two metals' barriers were calculated to differ by 0.65 eV or more, the measured difference was typically a third of that, so a ranking of metals is the calculation's, and may not hold in real contacts. The 25 electron barriers that were calculated at 0.6 eV or less, with 1.5 eV or more for holes, were 0.5 eV too low on average. About a fifth of the library was added after this comparison: most of its magnets, ordered alloys and semimetals, every crystal of over 24 atoms, and those with Pr, Nd or a noble gas. Eleven electron barriers with those metals, seven of them Cr's, were then 0.77 eV off, or 0.43 without Cr on BN, which was 2.2 eV too low. Three more were stopped unfinished.", "properties": {"electron barrier": {"bar": "missed, with an error in a change of substrate of 0.63 eV, against a bar of 0.40 and 1.31 for predicting no change", "least_change_taken_as_resolved": "0.65 eV"}, "hole barrier": {"bar": "missed, with an error in a change of substrate of 0.80 eV, against a bar of 0.40 and 1.71 for predicting no change", "least_change_taken_as_resolved": "0.8 eV"}}, "failed": {"a barrier's change between two metals on one substrate": "an error of 0.44 eV, against a bar of 0.40 and 0.38 for predicting no change", "work of separation": "an error in a change of 1.04 J/m², against a bar of 0.45 and 0.54 for predicting no change"}}, "known_limit": "Against measurements of liquid metals on crystals with a gap, this method's works of separation did worse than predicting no change. They are those of ideal, clean faces, and can be many times the measured ones, above all on diamond, SiC and nitrides.", "warnings": ["Nothing tests how far the two crystals would react in time, or whether this interface could be grown. Other faces, endings or oxygen contents can give very different values."], "caution": "Some of these results are doubtful; see the notes after them.", "substrate": {"formula": "Ga3PO7", "space_group": "R3m", "lattice_lengths_A": [7.89, 7.89, 6.735], "face": "(11-20)", "cells_in_the_ending": 1, "outer_planes_before_relaxing": "GaO₂, GaPO₃ at 1.5 Å, GaO₂ at 3.0 Å", "on_the_relaxed_bare_face": "each element's outermost atom lies at a depth of 0.0 Å for O, 0.4 Å for Ga and 1.9 Å for P", "hse06_gap_eV": 5.47, "r2scan_rvv10_gap_without_spin_orbit_coupling_eV": 4.2, "spin_orbit_coupling_included": true, "bare_ionisation_energy_eV": 9.83, "bare_electron_affinity_eV": 4.36}, "film": {"formula": "ZrN", "space_group": "Fm-3m", "lattice_lengths_A": [4.58, 4.58, 4.58], "face": "(100)", "cells_in_the_ending": 1, "outer_planes_before_relaxing": "ZrN, ZrN at 2.3 Å", "on_the_relaxed_bare_face": "each element's outermost atom lies at a depth of 0.0 Å for N and 0.2 Å for Zr", "note": "The lattice lengths are the unstrained crystal's, and the bare levels the strained film's.", "bare_work_function_eV": 2.16}, "fit": "6 cells of ZrN(100) on 2 of Ga₃PO₇(11-20), with [01-1] along [1-102], in 61.4 Å² and 182 atoms; the film is strained by −0.5% and −2.0% in the plane and +0.6% along its normal", "values": {"electron_barrier_eV": 0.76, "hole_barrier_eV": 4.71, "work_of_separation_J_per_m2": 2.6, "shortest_distance_across_A": 2.06, "interface_dipole_eV": -2.96}, "standard_errors": {}, "definitions": {"electron_barrier_eV": "The substrate's conduction edge less the Fermi level.", "hole_barrier_eV": "The Fermi level less the substrate's valence edge.", "work_of_separation_J_per_m2": "The energy to part the interface into two relaxed slabs, with the film still strained.", "shortest_distance_across_A": "The shortest distance between an atom of the substrate and one of the film.", "interface_dipole_eV": "How far joining raises the film's levels against the substrate's, from where a common vacuum level puts them."}, "search": ["the learned potential PET-MAD, with D3's dispersion, relaxed 32 placings of 2 pairs of endings, and has a work of separation of 2.46 J/m² for this one", "Ga₃PO₇ ends, before relaxing and in one cell of its face, in GaO₂, GaPO₃ at 1.5 Å, GaO₂ at 3.0 Å", "ZrN ends, before relaxing and in one cell of its face, in ZrN, ZrN at 2.3 Å"], "other_endings": ["in the same DFT with Ga₃PO₇ ending in Ga, O₂ at 1.0 Å, GaPO₃ at 2.4 Å, which ranks 0.59 J/m² behind: electron barrier 1.18 eV, hole barrier 4.29 eV, dipole −3.46 eV and work of separation 2.27 J/m², with a bare ionisation energy of 9.90 eV for Ga₃PO₇ and Zr–O nearest across (its joined cell's furthest atom, of Ga, moved 2.94 Å; less sure, for a rearranged joined cell, a rearranged bare slab and the start of a reaction or of mixing)"], "bonding": "shortest distance across 2.06 Å (Zr–O, the film's atom first); contacts within 1.17 times their covalent radii and 0.7 Å of both atoms' shortest: Zr–O 9.8 per nm² at 2.06–2.53 Å, Zr–Ga 3.3 per nm² at 2.72–2.77 Å", "structure": {"cell_A": [[-2.101, 6.041, 0.0], [-8.056, -6.041, 0.0], [0.0, 0.0, 46.08]], "symbols": "Ga O O Ga P O O O O O Ga Ga O O Ga P O O O O O Ga Ga O O Ga P O O O O O Ga Ga O O Ga P O O O O O Ga Ga O O Ga P O O O O O Ga Ga O O Ga P O O O O O Ga Ga O O Ga P O O O O O Ga Ga O O Ga P O O O O O Ga Ga O O Ga P O O O O O Ga Ga O O Ga P O O O O O Ga Zr N Zr N Zr N Zr N Zr N Zr N Zr N Zr N Zr N Zr N Zr N Zr N Zr N Zr N Zr N Zr N Zr N Zr N Zr N Zr N Zr N Zr N Zr N Zr N Zr N Zr N Zr N Zr N Zr N Zr N Zr N Zr N Zr N Zr N Zr N Zr N", "substrate_atoms": 110, "positions_from_the_learned_potential_A": [[-1.0, 0.81, 7.09], [-4.81, -0.45, 6.62], [-2.55, 2.17, 6.94], [-3.58, -0.84, 7.95], [-3.65, 2.62, 7.95], [-4.73, 1.51, 8.24], [-2.02, 0.14, 8.46], [-4.5, 3.77, 7.39], [-3.07, 2.86, 9.34], [-4.51, -0.97, 9.63], [-0.76, 0.37, 9.85], [-1.86, 3.46, 10.62], [-5.7, 2.02, 10.71], [-1.9, -0.54, 10.98], [-4.53, 2.24, 12.18], [-2.81, -0.54, 12.18], [-3.5, -1.95, 12.18], [-2.91, 3.16, 12.18], [-3.94, 0.46, 12.18], [-1.97, -0.5, 13.45], [-5.66, 2.01, 13.68], [-1.84, 3.42, 13.72], [-0.79, 0.4, 14.59], [-4.61, -1.01, 14.63], [-3.02, 2.52, 14.87], [-3.48, -0.78, 16.13], [-3.86, 2.48, 16.13], [-4.55, 1.07, 16.13], [-1.86, 0.14, 16.13], [-4.99, 3.49, 16.13], [-3.02, 2.52, 17.39], [-4.61, -1.01, 17.63], [-0.79, 0.4, 17.67], [-1.84, 3.42, 18.54], [-5.66, 2.01, 18.58], [-1.97, -0.5, 18.81], [-4.53, 2.24, 20.07], [-2.81, -0.54, 20.07], [-3.5, -1.95, 20.07], [-2.91, 3.16, 20.07], [-3.94, 0.46, 20.07], [-1.94, -0.54, 21.31], [-5.63, 2.06, 21.61], [-1.82, 3.49, 21.61], [-0.8, 0.41, 22.39], [-4.53, -1.03, 22.55], [-2.96, 2.78, 22.91], [-3.54, -0.83, 24.11], [-3.66, 2.58, 24.23], [-4.41, 1.21, 24.11], [-1.98, 0.16, 23.82], [-4.76, 3.6, 24.52], [-2.65, 2.55, 25.43], [-4.65, -0.85, 25.63], [-1.21, 0.74, 25.37], [-6.08, 0.81, 7.09], [-9.89, -0.45, 6.62], [-5.53, -3.87, 6.94], [-8.66, -0.84, 7.95], [-6.62, -3.42, 7.95], [-7.71, -4.53, 8.24], [-7.09, 0.14, 8.46], [-7.48, -2.27, 7.39], [-6.05, -3.18, 9.34], [-9.59, -0.97, 9.63], [-5.84, 0.37, 9.85], [-4.84, -2.58, 10.62], [-8.68, -4.02, 10.71], [-6.98, -0.54, 10.98], [-7.51, -3.8, 12.18], [-7.88, -0.54, 12.18], [-8.58, -1.95, 12.18], [-5.89, -2.88, 12.18], [-9.01, 0.46, 12.18], [-7.05, -0.5, 13.45], [-8.64, -4.03, 13.68], [-4.82, -2.62, 13.72], [-5.87, 0.4, 14.59], [-9.69, -1.01, 14.63], [-6.0, -3.52, 14.87], [-8.56, -0.78, 16.13], [-6.83, -3.56, 16.13], [-7.53, -4.97, 16.13], [-6.94, 0.14, 16.13], [-7.96, -2.56, 16.13], [-6.0, -3.52, 17.39], [-9.69, -1.01, 17.63], [-5.87, 0.4, 17.67], [-4.82, -2.62, 18.54], [-8.64, -4.03, 18.58], [-7.05, -0.5, 18.81], [-7.51, -3.8, 20.07], [-7.88, -0.54, 20.07], [-8.58, -1.95, 20.07], [-5.89, -2.88, 20.07], [-9.01, 0.46, 20.07], [-7.02, -0.52, 21.32], [-8.62, -4.0, 21.58], [-4.85, -2.64, 21.64], [-5.75, 0.39, 22.34], [-9.63, -0.9, 22.55], [-5.87, -3.33, 23.2], [-8.41, -0.64, 23.97], [-7.03, -3.45, 24.16], [-7.62, -4.92, 24.09], [-6.8, 0.23, 23.83], [-8.17, -2.51, 23.85], [-6.7, -3.33, 25.68], [-8.16, -0.59, 25.84], [-5.94, 0.77, 25.41], [-9.53, -1.08, 39.25], [-8.54, 0.93, 39.46], [-7.49, -2.09, 37.05], [-9.53, -1.09, 37.09], [-9.54, -1.08, 34.77], [-2.47, 2.94, 34.77], [-7.49, -2.09, 32.46], [-9.54, -1.08, 32.46], [-9.51, -1.08, 30.15], [-7.49, -2.09, 30.12], [-7.53, -2.03, 27.38], [-9.55, -1.11, 27.96], [-8.48, -4.1, 39.25], [-7.49, -2.09, 39.46], [-8.54, 0.93, 37.05], [-8.48, -4.11, 37.09], [-8.48, -4.11, 34.77], [-1.42, -0.08, 34.77], [-8.54, 0.93, 32.46], [-8.48, -4.11, 32.46], [-8.46, -4.08, 30.13], [-8.54, 0.93, 30.1], [-8.48, 0.95, 27.33], [-8.43, -4.02, 27.89], [-4.51, 3.95, 39.25], [-1.42, -0.08, 39.46], [-2.47, 2.94, 37.05], [-4.51, 3.95, 37.09], [-4.52, 3.95, 34.77], [-5.51, 1.94, 34.77], [-2.47, 2.94, 32.46], [-4.52, 3.95, 32.46], [-4.52, 3.95, 30.18], [-2.46, 2.94, 30.06], [-2.5, 2.92, 27.75], [-4.52, 3.94, 27.83], [-3.46, 0.93, 39.25], [-2.47, 2.94, 39.46], [-1.42, -0.08, 37.05], [-3.46, 0.93, 37.09], [-3.46, 0.93, 34.77], [-4.46, -1.08, 34.77], [-1.42, -0.08, 32.46], [-3.46, 0.93, 32.46], [-3.47, 0.92, 30.18], [-1.41, -0.07, 30.14], [-1.39, -0.08, 27.94], [-3.47, 0.93, 27.92], [-5.45, -3.1, 39.25], [-4.45, -1.08, 39.46], [-5.51, 1.93, 37.05], [-5.45, -3.1, 37.09], [-5.45, -3.1, 34.77], [-8.54, 0.93, 34.77], [-5.51, 1.94, 32.46], [-5.45, -3.1, 32.46], [-5.48, -3.1, 30.14], [-5.53, 1.92, 30.11], [-5.52, 1.95, 27.9], [-5.45, -3.08, 27.95], [-6.5, -0.08, 39.25], [-5.5, 1.94, 39.46], [-4.46, -1.09, 37.05], [-6.5, -0.08, 37.09], [-6.5, -0.08, 34.77], [-7.49, -2.09, 34.77], [-4.46, -1.08, 32.46], [-6.5, -0.08, 32.46], [-6.53, -0.1, 30.15], [-4.47, -1.08, 30.1], [-4.43, -1.09, 27.64], [-6.54, -0.16, 27.99]], "relaxed_positions_A": [[-1.0, 0.81, 7.09], [-4.81, -0.45, 6.62], [-2.55, 2.17, 6.94], [-3.58, -0.84, 7.95], [-3.65, 2.62, 7.95], [-4.73, 1.51, 8.24], [-2.02, 0.14, 8.46], [-4.5, 3.77, 7.39], [-3.07, 2.86, 9.34], [-4.51, -0.97, 9.63], [-0.76, 0.37, 9.85], [-1.86, 3.46, 10.62], [-5.7, 2.02, 10.71], [-1.9, -0.54, 10.98], [-4.53, 2.24, 12.18], [-2.81, -0.54, 12.18], [-3.5, -1.95, 12.18], [-2.91, 3.16, 12.18], [-3.94, 0.46, 12.18], [-1.97, -0.5, 13.45], [-5.66, 2.01, 13.68], [-1.84, 3.42, 13.72], [-0.79, 0.4, 14.59], [-4.61, -1.01, 14.63], [-3.02, 2.52, 14.87], [-3.48, -0.78, 16.13], [-3.86, 2.48, 16.13], [-4.55, 1.07, 16.13], [-1.86, 0.14, 16.13], [-4.99, 3.49, 16.13], [-3.02, 2.52, 17.39], [-4.61, -1.01, 17.63], [-0.79, 0.4, 17.67], [-1.84, 3.42, 18.54], [-5.66, 2.01, 18.58], [-1.97, -0.5, 18.81], [-4.53, 2.24, 20.07], [-2.81, -0.54, 20.07], [-3.5, -1.95, 20.07], [-2.91, 3.16, 20.07], [-3.94, 0.46, 20.07], [-1.92, -0.53, 21.29], [-5.66, 2.04, 21.58], [-1.81, 3.49, 21.63], [-0.79, 0.4, 22.41], [-4.54, -1.05, 22.52], [-2.98, 2.74, 22.86], [-3.56, -0.86, 24.1], [-3.69, 2.55, 24.18], [-4.43, 1.17, 24.03], [-2.01, 0.13, 23.79], [-4.78, 3.56, 24.46], [-2.69, 2.49, 25.38], [-4.66, -0.87, 25.61], [-1.27, 0.71, 25.37], [-6.08, 0.81, 7.09], [-9.89, -0.45, 6.62], [-5.53, -3.87, 6.94], [-8.66, -0.84, 7.95], [-6.62, -3.42, 7.95], [-7.71, -4.53, 8.24], [-7.09, 0.14, 8.46], [-7.48, -2.27, 7.39], [-6.05, -3.18, 9.34], [-9.59, -0.97, 9.63], [-5.84, 0.37, 9.85], [-4.84, -2.58, 10.62], [-8.68, -4.02, 10.71], [-6.98, -0.54, 10.98], [-7.51, -3.8, 12.18], [-7.88, -0.54, 12.18], [-8.58, -1.95, 12.18], [-5.89, -2.88, 12.18], [-9.01, 0.46, 12.18], [-7.05, -0.5, 13.45], [-8.64, -4.03, 13.68], [-4.82, -2.62, 13.72], [-5.87, 0.4, 14.59], [-9.69, -1.01, 14.63], [-6.0, -3.52, 14.87], [-8.56, -0.78, 16.13], [-6.83, -3.56, 16.13], [-7.53, -4.97, 16.13], [-6.94, 0.14, 16.13], [-7.96, -2.56, 16.13], [-6.0, -3.52, 17.39], [-9.69, -1.01, 17.63], [-5.87, 0.4, 17.67], [-4.82, -2.62, 18.54], [-8.64, -4.03, 18.58], [-7.05, -0.5, 18.81], [-7.51, -3.8, 20.07], [-7.88, -0.54, 20.07], [-8.58, -1.95, 20.07], [-5.89, -2.88, 20.07], [-9.01, 0.46, 20.07], [-7.0, -0.51, 21.31], [-8.63, -4.01, 21.55], [-4.89, -2.67, 21.68], [-5.75, 0.38, 22.38], [-9.63, -0.91, 22.54], [-5.89, -3.36, 23.18], [-8.45, -0.66, 24.02], [-7.05, -3.47, 24.17], [-7.66, -4.93, 24.04], [-6.83, 0.2, 23.83], [-8.18, -2.52, 23.82], [-6.73, -3.36, 25.67], [-8.23, -0.59, 25.88], [-5.93, 0.77, 25.4], [-9.57, -1.11, 39.23], [-8.58, 0.9, 39.45], [-7.53, -2.12, 37.04], [-9.57, -1.11, 37.07], [-9.57, -1.11, 34.75], [-2.51, 2.91, 34.75], [-7.53, -2.12, 32.45], [-9.57, -1.11, 32.45], [-9.55, -1.11, 30.16], [-7.53, -2.12, 30.05], [-7.55, -2.06, 27.45], [-9.61, -1.13, 27.96], [-8.52, -4.13, 39.23], [-7.53, -2.12, 39.45], [-8.58, 0.9, 37.04], [-8.52, -4.13, 37.07], [-8.52, -4.13, 34.75], [-1.46, -0.11, 34.75], [-8.58, 0.9, 32.45], [-8.52, -4.13, 32.45], [-8.49, -4.11, 30.13], [-8.58, 0.9, 30.01], [-8.55, 0.89, 27.44], [-8.48, -4.06, 27.89], [-4.55, 3.92, 39.23], [-1.46, -0.1, 39.45], [-2.51, 2.91, 37.04], [-4.55, 3.92, 37.07], [-4.55, 3.92, 34.75], [-5.55, 1.91, 34.75], [-2.51, 2.91, 32.45], [-4.55, 3.92, 32.45], [-4.56, 3.92, 30.18], [-2.51, 2.91, 30.02], [-2.54, 2.9, 27.75], [-4.56, 3.92, 27.85], [-3.5, 0.9, 39.23], [-2.51, 2.92, 39.45], [-1.46, -0.11, 37.04], [-3.5, 0.9, 37.07], [-3.5, 0.9, 34.75], [-4.5, -1.11, 34.75], [-1.46, -0.11, 32.45], [-3.5, 0.9, 32.45], [-3.51, 0.89, 30.17], [-1.45, -0.1, 30.14], [-1.45, -0.12, 27.95], [-3.51, 0.9, 27.92], [-5.49, -3.13, 39.23], [-4.49, -1.11, 39.45], [-5.55, 1.91, 37.04], [-5.49, -3.13, 37.07], [-5.49, -3.13, 34.75], [-8.58, 0.9, 34.75], [-5.55, 1.91, 32.45], [-5.49, -3.13, 32.45], [-5.51, -3.12, 30.14], [-5.56, 1.9, 30.1], [-5.56, 1.92, 27.89], [-5.48, -3.12, 27.94], [-6.54, -0.1, 39.23], [-5.54, 1.91, 39.45], [-4.5, -1.11, 37.04], [-6.54, -0.11, 37.07], [-6.54, -0.11, 34.75], [-7.53, -2.12, 34.75], [-4.5, -1.11, 32.45], [-6.54, -0.11, 32.45], [-6.56, -0.13, 30.15], [-4.49, -1.12, 30.06], [-4.48, -1.12, 27.64], [-6.55, -0.16, 27.98]], "largest_force_eV_per_A": 0.049}, "notes_on_the_results": {"warnings": ["The slab of Ga₃PO₇ carries a field, by which its levels are put 0.16 eV lower at the interface than in its middle. The values are less sure for that.", "Alone, the slab of Ga₃PO₇ has states deep in its gap, as a face that isn't fully reconstructed does. Its bare levels, the dipole and the work may therefore be far from a real surface's, and so may the line-up where the crystals hardly bond.", "The joined cell has rearranged, moving an atom of O in Ga₃PO₇ by 1.6 Å, and another search could end elsewhere.", "The crystals have begun to react or mix, and the values include that. These atoms have lost at least half of their shortest bonds to their own crystal, and are bonded to the other: 1 O of Ga₃PO₇ (from Ga to Zr).", "Alone, the slab of Ga₃PO₇ has rearranged, moving an atom of Ga by 2.0 Å. Its bare levels are that slab's, and the work is measured against it."]}, "run_times": ["structure search with the learned potential PET-MAD and D3 (182 atoms): 814 s on 16 vCPUs (AMD EPYC).", "r²SCAN+rVV10 potentials and edges of a bulk crystal in our DFT code (11 atoms): 20 s on 16 vCPUs (AMD EPYC).", "HSE06 band edges of a bulk crystal in our DFT code (11 atoms): 11 s on 16 vCPUs (AMD EPYC).", "r²SCAN+rVV10 relaxation of a slab in our DFT code, 5 runs (72 to 182 atoms): 116 to 1,705 s each on 16 vCPUs (Intel Xeon).", "r²SCAN+rVV10 single point of a slab in our DFT code, 2 runs (182 atoms): 298 to 371 s each on 60 vCPUs (Intel Xeon).", "r²SCAN+rVV10 single point of a slab in our DFT code, 3 runs (72 to 110 atoms): 148 to 283 s each on 16 vCPUs (Intel Xeon)."]}